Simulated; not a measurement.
{"formula": "RuNb3(PO4)6", "space_group": "R3", "property": "orbital make-up of the electronic states", "method": {"name": "r²SCAN, with Löwdin's projections of the states", "program": "our DFT code", "known_error": "In our tests on 61 crystals, our DFT code and VASP agreed within 0.05 eV on a centre and 1 point on a share nine times in ten, but another choice of orbitals often changes a share by 10 to 60% of itself, and typically moves a centre by 0.1 eV, or by 0.3 for an early metal's d and 0.7 for a metal's p."}, "notes": ["Our DFT code projects the states on free atoms' orbitals, made orthogonal by Löwdin's method, and our own script averages over energy, so counts and shares are approximate.", "A shell's centre is the mean energy of the middle 80% of its filled states, over all its element's atoms, and its marks are the means around their 10% and 90% points. Its count includes its share of the bonds, so a formally empty shell has one too.", "What a shell has below the lowest energy that is counted, as in the 2s bands of N, O and F, is left out, so its count can be short.", "Energies are from the valence-band top, and states are counted down to −12 eV. A shell may have gaps between its marks, so its centre is a mean and needn't be a level. Weight in a distant band can pull a mark far out, and the centre too.", "The shares of the highest filled and the lowest empty state are means over any states that are degenerate with them. Those within 0.3 eV can differ, since a flatter band nearby can outweigh that state.", "The rest of the states lies in shells that aren't named, such as most elements' outer s, or in no orbital, as between the atoms. Most metals' empty p shells aren't projected on, so their neighbours' counts and shares take in part of that weight.", "The remaining notes are on the crystal's structure and ground state.", "r²SCAN can choose the wrong magnetic order, or give one to a crystal that really has none."], "caution": "The crystal's structure or ground state is in some doubt; see the notes after the results.", "values": {"filled_shells": {"Ru 4d": {"electrons_per_atom": 6.1, "centre_eV": -2.36, "lower_mark_eV": -7.8, "upper_mark_eV": 0.0}, "Nb 4d": {"electrons_per_atom": 2.5, "centre_eV": -7.15, "lower_mark_eV": -10.9, "upper_mark_eV": -4.3}, "P 3p": {"electrons_per_atom": 1.0, "centre_eV": -7.73, "lower_mark_eV": -9.4, "upper_mark_eV": -4.6}, "O 2p": {"electrons_per_atom": 5.0, "centre_eV": -5.52, "lower_mark_eV": -9.2, "upper_mark_eV": -3.1}}, "shares_within_0.3_eV_of_the_valence_band_top_percent": {"Ru 4d": 75, "O 2p": 17, "P 3p": 3, "Nb 4d": 2, "the rest": 3}, "shares_within_0.3_eV_of_the_conduction_band_bottom_percent": {"Nb 4d": 51, "Ru 4d": 22, "O 2p": 16, "P 3p": 5, "the rest": 6}, "shares_of_the_highest_filled_state_percent": {"Ru 4d": 76, "O 2p": 19, "P 3p": 2, "Nb 4d": 1, "the rest": 3}, "shares_of_the_lowest_empty_state_percent": {"Ru 4d": 59, "Nb 4d": 20, "O 2p": 12, "P 3p": 5, "the rest": 4}, "other_spins_edge_below_the_valence_band_top_eV": 0.41, "other_spins_edge_above_the_conduction_band_bottom_eV": 0.18, "top_and_bottom_have_opposite_spins": false}, "structure": {"cell": {"a": 8.594, "c": 22.335}, "sites": [["Ru", "3a", 0, 0, 0.0022], ["Nb", "3a", 0, 0, 0.2174], ["Nb", "3a", 0, 0, 0.4993], ["Nb", "3a", 0, 0, 0.714], ["P", "9b", 0.005, 0.2806, 0.1055], ["P", "9b", 0.0049, 0.7183, 0.6084], ["O", "9b", 0.0055, 0.8185, 0.5511], ["O", "9b", 0.0045, 0.8158, 0.2666], ["O", "9b", 0.0574, 0.2156, 0.7606], ["O", "9b", 0.0716, 0.2184, 0.0538], ["O", "9b", 0.1461, 0.4788, 0.1172], ["O", "9b", 0.1585, 0.4737, 0.8302], ["O", "9b", 0.1799, 0.7188, 0.3278], ["O", "9b", 0.1862, 0.7374, 0.6161]], "relaxed_in": "r²SCAN", "starting_structure": "a guess, made by putting other elements into another crystal's structure, and relaxing or resizing it with learned potentials"}, "ground_state": {"method": "r²SCAN", "program": "our DFT code", "energy_above_hull_meV_per_atom": 0, "magnetic_order": "ferromagnetic", "kind_of_order_is_decided_in_this_method": false}, "notes_on_the_results": {"notes": ["The remaining notes are on the crystal's structure and ground state.", "The magnetic order is undecided, since the lowest states are too close to rank with confidence. The spins lie 8.6 Å or more apart and hardly couple, so they would be paramagnetic at all but the lowest temperatures.", "Without a U, the gap in r²SCAN of a compound with moments on an open d shell can be several times too narrow.", "The ground state leaves out spin–orbit coupling, which is strong on Ru, and can change or remove the moments, and with them the order and any gap."]}, "run_times": {"this_property": ["Our DFT code, r²SCAN single point with density of states (34 atoms, 4×4×4 k-mesh, 8×8×8 k-mesh for the density of states, spin-polarised): 3.6 min on 16 vCPUs (AMD EPYC)."]}}